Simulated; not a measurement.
{"material": "Cmcm CaAg(010) on P-3m1 La₂O₃(01-11)", "family": "metals on semiconductors and insulators", "design": {"substrate": "La2O3", "film": "CaAg", "fit": 1}, "method": "One abrupt interface between two stoichiometric slabs in vacuum, at 0 K, with the film strained to the substrate. Indices are on the axes of each space group's standard setting. Each crystal was relaxed beforehand in r²SCAN+rVV10 in VASP. The learned potential PET-MAD ranked its faces and endings, and with D3 chose the arrangement, and but for magnetic metals and some other magnets set the film's thinning and inner displacements and each slab's far face, which DFT holds as they are. r²SCAN+rVV10 in our DFT code (PAW, 480 eV, dipole correction) relaxed up to 6 Å on each side of the interface, and the same atoms of each slab alone, for up to three pairs of endings. The values are those of the pair with the highest work of separation less the cost of its two cuts, which is the potential's less what the bare slabs gain in DFT. Band edges are those of the unstrained bulk crystals in HSE06, plus any spin–orbit shift from r²SCAN in VASP, lined up by the atoms' potentials in each slab's middle, and followed to the interface along any field there.", "check_against_measurements": {"summary": "The barriers were compared with published measurements on 249 pairs, whatever face was measured and with a pair's two barriers related by its measured gap, and were 0.45 eV off for electrons and 0.53 for holes (root mean square), with the largest misses on wide gaps. Their differences between two substrates under one metal beat predicting none, though for electrons only narrowly without the gaps of over 5 eV, but those between two metals on one substrate didn't: they were 0.44 eV off against 0.38, though 70% of those measured at 0.2 eV or more had the right sign. The works were compared with those of 62 pairs, mostly from liquid drops on ceramics or glass and then raised by 28% (the median by which the solid metals' calculated surface energies exceed their liquids' measured surface tensions), and were 0.76 J/m² too high on average, most of all on nitrides, SiC and diamond, and their differences were worse than predicting none (1.04 against 0.54 J/m²). The dipole is unchecked. Where two metals' barriers were calculated to differ by 0.65 eV or more, the measured difference was typically a third of that, so a ranking of metals is the calculation's, and may not hold in real contacts. The 25 electron barriers that were calculated at 0.6 eV or less, with 1.5 eV or more for holes, were 0.5 eV too low on average. About a fifth of the library was added after this comparison: most of its magnets, ordered alloys and semimetals, every crystal of over 24 atoms, and those with Pr, Nd or a noble gas. Eleven electron barriers with those metals, seven of them Cr's, were then 0.77 eV off, or 0.43 without Cr on BN, which was 2.2 eV too low. Three more were stopped unfinished.", "properties": {"electron barrier": {"bar": "missed, with an error in a change of substrate of 0.63 eV, against a bar of 0.40 and 1.31 for predicting no change", "least_change_taken_as_resolved": "0.65 eV"}, "hole barrier": {"bar": "missed, with an error in a change of substrate of 0.80 eV, against a bar of 0.40 and 1.71 for predicting no change", "least_change_taken_as_resolved": "0.8 eV"}}, "failed": {"a barrier's change between two metals on one substrate": "an error of 0.44 eV, against a bar of 0.40 and 0.38 for predicting no change", "work of separation": "an error in a change of 1.04 J/m², against a bar of 0.45 and 0.54 for predicting no change"}}, "known_limit": "Against measurements of liquid metals on crystals with a gap, this method's works of separation did worse than predicting no change. They are those of ideal, clean faces, and can be many times the measured ones, above all on diamond, SiC and nitrides.", "warnings": ["Nothing tests how far the two crystals would react in time, or whether this interface could be grown. Other faces, endings or oxygen contents can give very different values."], "substrate": {"formula": "La2O3", "space_group": "P-3m1", "lattice_lengths_A": [3.924, 3.924, 6.077], "face": "(01-11)", "cells_in_the_ending": 1, "outer_planes_before_relaxing": "O, LaO at 0.8 Å, La at 1.2 Å, O at 1.9 Å", "on_the_relaxed_bare_face": "each element's outermost atom lies at a depth of 0.0 Å for O and 0.6 Å for La", "hse06_gap_eV": 5.27, "r2scan_rvv10_gap_without_spin_orbit_coupling_eV": 4.18, "spin_orbit_coupling_included": true, "bare_ionisation_energy_eV": 5.92, "bare_electron_affinity_eV": 0.65}, "film": {"formula": "CaAg", "space_group": "Cmcm", "lattice_lengths_A": [3.979, 11.276, 4.695], "face": "(010)", "cells_in_the_ending": 1, "outer_planes_before_relaxing": "Ca, Ag at 0.8 Å, Ag at 2.4 Å", "on_the_relaxed_bare_face": "each element's outermost atom lies at a depth of 0.0 Å for Ca and 0.8 Å for Ag", "note": "The lattice lengths are the unstrained crystal's, and the bare levels the strained film's.", "bare_work_function_eV": 2.82}, "fit": "3 cells of CaAg(010) on 2 of La₂O₃(01-11), with [100] along [2-1-10], in 54.6 Å² and 106 atoms; the film is strained by −1.1% and −1.4% in the plane and +1.3% along its normal", "values": {"electron_barrier_eV": 1.06, "hole_barrier_eV": 4.21, "work_of_separation_J_per_m2": 0.87, "shortest_distance_across_A": 2.27, "interface_dipole_eV": 1.11}, "standard_errors": {}, "definitions": {"electron_barrier_eV": "The substrate's conduction edge less the Fermi level.", "hole_barrier_eV": "The Fermi level less the substrate's valence edge.", "work_of_separation_J_per_m2": "The energy to part the interface into two relaxed slabs, with the film still strained.", "shortest_distance_across_A": "The shortest distance between an atom of the substrate and one of the film.", "interface_dipole_eV": "How far joining raises the film's levels against the substrate's, from where a common vacuum level puts them."}, "search": ["the learned potential PET-MAD, with D3's dispersion, relaxed 32 placings, and has a work of separation of 1.00 J/m² for this one", "La₂O₃ ends, before relaxing and in one cell of its face, in O, LaO at 0.8 Å, La at 1.2 Å, O at 1.9 Å", "CaAg ends, before relaxing and in one cell of its face, in Ca, Ag at 0.8 Å, Ag at 2.4 Å"], "other_endings": [], "bonding": "shortest distance across 2.27 Å (Ca–O, the film's atom first); contacts within 1.17 times their covalent radii and 0.7 Å of both atoms' shortest: Ca–O 5.5 per nm² at 2.27–2.35 Å, Ag–La 5.5 per nm² at 3.61–3.92 Å", "structure": {"cell_A": [[3.924, 0.0, 0.0], [0.0, 13.926, 0.0], [0.0, 0.0, 50.4]], "symbols": "O La O La O O La O La O O La O La O O La O La O O La O La O O La O La O O La O La O O La O La O O La O La O O La O La O O La O La O O La O La O O La O La O O La O La O Ca Ag Ag Ca Ca Ag Ag Ca Ca Ag Ag Ca Ca Ag Ag Ca Ca Ag Ag Ca Ca Ag Ag Ca Ca Ag Ag Ca Ca Ag Ag Ca Ca Ag Ag Ca", "substrate_atoms": 70, "positions_from_the_learned_potential_A": [[1.96, 5.97, 7.12], [3.92, 4.84, 7.71], [1.97, 2.83, 8.13], [3.92, 1.05, 8.27], [1.96, 13.87, 8.91], [0.0, 4.35, 9.98], [1.96, 3.18, 10.6], [3.92, 1.31, 10.81], [0.0, 6.43, 11.19], [1.96, 5.31, 11.84], [1.96, 2.65, 12.93], [0.0, 1.53, 13.6], [0.0, 6.63, 13.86], [1.96, 4.78, 14.12], [0.0, 3.65, 14.79], [3.92, 0.99, 15.9], [0.0, 6.83, 16.56], [1.96, 4.98, 16.82], [3.92, 3.12, 17.09], [1.96, 1.99, 17.75], [3.92, 6.3, 18.86], [1.96, 5.17, 19.53], [0.0, 3.32, 19.79], [1.96, 1.46, 20.05], [0.0, 0.34, 20.72], [2.03, 4.57, 21.84], [0.07, 3.47, 22.51], [2.1, 1.68, 23.0], [2.03, 6.71, 22.94], [0.07, 5.57, 23.65], [0.23, 3.02, 24.94], [2.21, 2.03, 25.63], [3.42, 13.89, 26.24], [0.39, 5.28, 25.91], [2.31, 4.22, 26.72], [3.92, 12.93, 7.12], [1.96, 11.8, 7.71], [0.0, 9.79, 8.13], [1.96, 8.01, 8.27], [3.92, 6.9, 8.91], [1.96, 11.31, 9.98], [3.92, 10.14, 10.6], [1.96, 8.27, 10.81], [1.96, 13.4, 11.19], [0.0, 12.28, 11.84], [3.92, 9.62, 12.93], [1.96, 8.49, 13.6], [1.96, 13.6, 13.86], [3.92, 11.74, 14.12], [1.96, 10.62, 14.79], [1.96, 7.96, 15.9], [1.96, 13.79, 16.56], [0.0, 11.94, 16.82], [1.96, 10.09, 17.09], [0.0, 8.96, 17.75], [1.96, 13.26, 18.86], [0.0, 12.13, 19.53], [1.96, 10.28, 19.79], [3.92, 8.43, 20.05], [1.96, 7.3, 20.72], [3.85, 11.67, 21.89], [1.89, 10.52, 22.46], [3.86, 8.67, 22.8], [3.82, 13.75, 23.04], [1.86, 12.64, 23.82], [1.84, 10.0, 24.75], [3.82, 8.78, 25.25], [1.95, 7.11, 25.37], [1.75, 11.95, 26.07], [3.69, 10.64, 26.73], [3.12, 2.44, 43.28], [1.15, 0.12, 42.48], [1.15, 2.44, 40.84], [3.11, 0.11, 40.06], [1.15, 2.44, 37.64], [3.11, 0.11, 36.85], [3.11, 2.44, 35.18], [1.15, 0.11, 34.39], [3.09, 2.42, 32.0], [1.21, 0.13, 31.26], [1.12, 2.31, 29.54], [3.37, 0.1, 28.53], [3.12, 11.72, 43.28], [1.15, 9.4, 42.48], [1.15, 11.72, 40.84], [3.11, 9.4, 40.06], [1.15, 11.72, 37.64], [3.11, 9.4, 36.85], [3.11, 11.72, 35.18], [1.15, 9.4, 34.39], [3.19, 11.72, 32.03], [1.21, 9.4, 31.14], [1.35, 11.85, 29.62], [3.27, 9.69, 28.72], [3.12, 7.08, 43.28], [1.15, 4.76, 42.48], [1.15, 7.08, 40.84], [3.11, 4.76, 40.06], [1.15, 7.08, 37.64], [3.11, 4.76, 36.85], [3.11, 7.08, 35.18], [1.15, 4.76, 34.39], [3.06, 7.1, 31.88], [1.02, 4.75, 31.22], [0.94, 7.07, 29.35], [2.83, 4.56, 28.87]], "relaxed_positions_A": [[1.96, 5.97, 7.12], [3.92, 4.84, 7.71], [1.97, 2.83, 8.13], [3.92, 1.05, 8.27], [1.96, 13.87, 8.91], [0.0, 4.35, 9.98], [1.96, 3.18, 10.6], [3.92, 1.31, 10.81], [0.0, 6.43, 11.19], [1.96, 5.31, 11.84], [1.96, 2.65, 12.93], [0.0, 1.53, 13.6], [0.0, 6.63, 13.86], [1.96, 4.78, 14.12], [0.0, 3.65, 14.79], [3.92, 0.99, 15.9], [0.0, 6.83, 16.56], [1.96, 4.98, 16.82], [3.92, 3.12, 17.09], [1.96, 1.99, 17.75], [3.92, 6.3, 18.86], [1.96, 5.17, 19.53], [0.0, 3.32, 19.79], [1.96, 1.46, 20.05], [0.0, 0.34, 20.72], [2.02, 4.57, 21.82], [0.08, 3.44, 22.55], [2.06, 1.65, 22.69], [2.03, 6.7, 22.96], [0.07, 5.54, 23.68], [0.31, 2.88, 24.97], [2.29, 2.04, 25.94], [3.39, 13.83, 26.37], [0.46, 5.28, 25.95], [2.39, 4.27, 26.75], [3.92, 12.93, 7.12], [1.96, 11.8, 7.71], [0.0, 9.79, 8.13], [1.96, 8.01, 8.27], [3.92, 6.9, 8.91], [1.96, 11.31, 9.98], [3.92, 10.14, 10.6], [1.96, 8.27, 10.81], [1.96, 13.4, 11.19], [0.0, 12.28, 11.84], [3.92, 9.62, 12.93], [1.96, 8.49, 13.6], [1.96, 13.6, 13.86], [3.92, 11.74, 14.12], [1.96, 10.62, 14.79], [1.96, 7.96, 15.9], [1.96, 13.79, 16.56], [0.0, 11.94, 16.82], [1.96, 10.09, 17.09], [0.0, 8.96, 17.75], [1.96, 13.26, 18.86], [0.0, 12.13, 19.53], [1.96, 10.28, 19.79], [3.92, 8.43, 20.05], [1.96, 7.3, 20.72], [3.84, 11.67, 21.87], [1.88, 10.53, 22.53], [3.84, 8.67, 22.78], [3.82, 13.79, 23.04], [1.85, 12.68, 23.85], [1.8, 10.0, 24.77], [3.79, 8.78, 25.34], [1.94, 7.12, 25.32], [1.72, 11.95, 26.14], [3.65, 10.64, 26.78], [3.15, 2.43, 43.34], [1.18, 0.11, 42.55], [1.18, 2.43, 40.91], [3.14, 0.11, 40.13], [1.18, 2.43, 37.71], [3.14, 0.11, 36.92], [3.14, 2.43, 35.25], [1.18, 0.11, 34.46], [3.13, 2.43, 32.04], [1.27, 0.14, 31.29], [1.13, 2.32, 29.54], [3.37, 0.04, 28.71], [3.15, 11.72, 43.34], [1.18, 9.4, 42.55], [1.18, 11.72, 40.91], [3.14, 9.39, 40.13], [1.18, 11.72, 37.71], [3.14, 9.4, 36.92], [3.14, 11.72, 35.25], [1.18, 9.4, 34.46], [3.22, 11.71, 32.1], [1.23, 9.39, 31.2], [1.36, 11.8, 29.73], [3.29, 9.66, 28.8], [3.15, 7.08, 43.34], [1.18, 4.75, 42.55], [1.18, 7.07, 40.91], [3.14, 4.75, 40.13], [1.18, 7.07, 37.71], [3.14, 4.75, 36.92], [3.14, 7.07, 35.25], [1.18, 4.75, 34.46], [3.1, 7.09, 31.94], [1.05, 4.75, 31.25], [1.03, 7.09, 29.39], [2.87, 4.59, 28.95]], "largest_force_eV_per_A": 0.019}, "run_times": ["structure search with the learned potential PET-MAD and D3 (106 atoms): 172 s on 16 vCPUs (AMD EPYC).", "r²SCAN+rVV10 potentials and edges of a bulk crystal in our DFT code (5 atoms): 6 s on 16 vCPUs (AMD EPYC).", "HSE06 band edges of a bulk crystal in our DFT code (5 atoms): 7 s on 16 vCPUs (AMD EPYC).", "r²SCAN+rVV10 relaxation of a slab in our DFT code, 2 runs (70 to 106 atoms): 66 to 636 s each on 16 vCPUs (AMD EPYC).", "r²SCAN+rVV10 single point of a slab in our DFT code, 2 runs (70 to 106 atoms): 60 to 235 s each on 16 vCPUs (AMD EPYC).", "r²SCAN+rVV10 relaxation of a slab in our DFT code (36 atoms): 105 s on 16 vCPUs (AMD EPYC).", "r²SCAN+rVV10 single point of a slab in our DFT code (36 atoms): 110 s on 16 vCPUs (Intel Xeon)."]}